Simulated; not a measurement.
{"property": "energy of a planar fault", "host": "ZnSe", "host_structure": "zinc-blende", "fault": "antiphase boundary on (1 1 2)", "series": ["The antiphase boundary on (1 1 2) in zinc-blende crystals", "Planar faults in zinc-blende ZnSe"], "definition": "The energy is the excess over the perfect crystal, for each unit of the fault's area. The two elements change places across the boundary, so that as built like atoms bond, as many of each. The cell's two boundaries aren't equivalent, and the energy is their mean. As it relaxed, its two sides moved 1.0 Å sideways from the ideal structure's.", "method": "r²SCAN, with plane waves and PAW, in a periodic cell of 104 atoms with no vacuum, and two boundaries in its 61 Å. The learned potential PET-MAD relaxed 4 shaken starts, and 4 in cells doubled in the plane. r²SCAN relaxed the ideal structure, the potential's lowest and a shake of the best, with the atoms and the cell's third vector free. No atom was added or removed. The plane waves faded out smoothly about a cutoff of 450 eV, with Gaussian smearing of 0.01 eV, and energies are taken to zero width. It was relaxed on 7×3×1 k-points, and its energy is on 12×5×1. The DFT code's search for lower electronic states ran on each final structure, and included magnetic ones. HSE06, PBEsol and LDA repeated it as single points on r²SCAN's structures, at 300, 300 and 300 eV. The structures were scaled by 0.994 for PBEsol and 0.983 for LDA, which brings the pure host to that functional's own volume. HSE06 took the coarser mesh, and its energies add r²SCAN's change from that to the finer one. There is no spin–orbit coupling, and no vibration or temperature. Neighbours are listed out to 2.99 Å, or to 1.22 times the nearest one's distance if that is more.", "known_errors": "Boundaries of this sort haven't been checked against measurements. Cells half as long again moved 14 faults' energies by 1.2 mJ/m² (0.5%) on average, and at most by 9 (2.5%). A search with about three times the starts changed none of 19 boundaries drawn at random.", "doubts": ["Some of these results are doubtful; see the notes after them."], "fault_energy_mJ_per_m2": {"r2SCAN": 1882, "HSE06": 1935, "PBEsol": 1785, "LDA": 1883}, "agreement": "The methods agree on the sign. They span 150, or 8% of their mean size.", "at_the_fault_r2SCAN": {"energy_for_each_cell_of_the_plane_meV": 4619.1, "area_of_that_cell_ang2": 39.33, "on_the_coarser_mesh_mJ_per_m2": 1882, "expansion_along_the_normal_ang": 0.331, "nearest_inequivalent_atoms": [{"element": "Zn", "height_ang": -3.04, "neighbours_ang": "1 Se at 2.425, 1 Se at 2.432, 1 Se at 2.446, 1 Se at 2.487", "bader_charge_e": 0.82, "moment_muB": 0.02}, {"element": "Se", "height_ang": -2.98, "neighbours_ang": "2 Zn at 2.447, 1 Zn at 2.465, 1 Zn at 2.494", "bader_charge_e": -0.82, "moment_muB": 0.11}, {"element": "Se", "height_ang": -1.98, "neighbours_ang": "1 Zn at 2.430, 1 Zn at 2.438, 1 Zn at 2.443, 1 Se at 2.970", "bader_charge_e": -0.64, "moment_muB": 0.35}, {"element": "Zn", "height_ang": -1.98, "neighbours_ang": "1 Se at 2.430, 1 Se at 2.440, 2 Se at 2.462", "bader_charge_e": 0.82, "moment_muB": -0.03}, {"element": "Se", "height_ang": -1.8, "neighbours_ang": "1 Zn at 2.450, 1 Zn at 2.457, 1 Zn at 2.468, 1 Zn at 2.486", "bader_charge_e": -0.81, "moment_muB": 0.15}, {"element": "Zn", "height_ang": -1.79, "neighbours_ang": "1 Se at 2.447, 1 Se at 2.457, 1 Se at 2.494, 1 Zn at 2.594", "bader_charge_e": 0.61, "moment_muB": 0.26}, {"element": "Se", "height_ang": -0.88, "neighbours_ang": "1 Zn at 2.440, 1 Zn at 2.454, 1 Zn at 2.462, 1 Se at 2.973", "bader_charge_e": -0.64, "moment_muB": -0.38}, {"element": "Zn", "height_ang": -0.84, "neighbours_ang": "1 Zn at 2.370, 1 Se at 2.454, 1 Se at 2.480", "bader_charge_e": 0.45, "moment_muB": -0.01}, {"element": "Se", "height_ang": -0.79, "neighbours_ang": "1 Se at 2.377, 1 Zn at 2.432, 1 Zn at 2.445", "bader_charge_e": -0.4, "moment_muB": 0.06}, {"element": "Zn", "height_ang": -0.61, "neighbours_ang": "1 Se at 2.445, 1 Se at 2.450, 1 Se at 2.486, 1 Zn at 2.594", "bader_charge_e": 0.6, "moment_muB": 0.26}]}, "starts_on_the_coarser_mesh_r2SCAN": [{"start": "the ideal structure", "atoms": 104, "energy_mJ_per_m2": 2139, "sideways_move_from_the_ideal_ang": 0.43}, {"start": "the potential's lowest", "atoms": 104, "energy_mJ_per_m2": 1827, "sideways_move_from_the_ideal_ang": 1.47, "ended": "as another structure"}, {"start": "a shake of the best", "atoms": 104, "energy_mJ_per_m2": 1985, "sideways_move_from_the_ideal_ang": 0.98, "ended": "as the one given"}], "perfect_crystal_r2SCAN": {"space_group": "F-43m (216)", "unstrained_cell_to_which_the_indices_refer": {"a_ang": 5.667, "b_ang": 5.667, "c_ang": 5.667, "alpha": 90.0, "beta": 90.0, "gamma": 90.0}, "bulk_modulus_at_fixed_shape_and_sites_GPa": 65, "unstrained_gap_eV": 1.88, "atoms": [{"element": "Zn", "neighbours_ang": "4 Se at 2.454", "bader_charge_e": 0.84}, {"element": "Se", "neighbours_ang": "4 Zn at 2.454", "bader_charge_e": -0.84}]}, "structure_r2SCAN": {"space_group": "P-1 (2)", "cell_ang": [[4.007, 0.0, 0.0], [0.0, 9.815, 0.0], [0.542, -3.742, 60.809]], "atoms_ang": ["Zn 1.392 6.792 0.316", "Se 1.390 4.338 0.310", "Zn -0.614 3.520 1.464", "Se -0.607 1.066 1.471", "Zn 1.397 0.248 2.627", "Se 1.392 7.610 2.631", "Zn -0.612 6.793 3.788", "Se -0.620 4.339 3.777", "Zn 1.382 3.519 4.929", "Se 1.406 1.066 4.942", "Zn -0.595 0.248 6.100", "Se -0.611 7.609 6.104", "Zn 1.392 6.792 7.263", "Se 1.362 4.339 7.240", "Zn -0.645 3.519 8.391", "Se -0.569 1.065 8.416", "Zn 1.440 0.243 9.573", "Se 1.403 7.606 9.583", "Zn -0.596 6.785 10.743", "Se -0.732 4.335 10.699", "Zn 1.234 3.482 11.835", "Se 1.545 1.057 11.897", "Zn -0.429 0.230 13.083", "Se -0.601 7.593 13.075", "Zn 1.381 6.774 14.260", "Se 1.568 4.342 14.085", "Se 0.160 3.256 15.661", "Zn 0.347 0.824 15.486", "Se 2.329 0.005 16.672", "Zn 2.157 7.368 16.664", "Se 0.183 6.540 17.849", "Zn 0.495 4.116 17.911", "Se 2.460 3.263 19.047", "Zn 2.325 0.813 19.003", "Se 0.326 -0.008 20.163", "Zn 0.288 7.355 20.173", "Se 2.297 6.533 21.330", "Zn 2.373 4.079 21.356", "Se 0.366 3.259 22.506", "Zn 0.336 0.805 22.483", "Se 2.340 -0.012 23.642", "Zn 2.323 7.350 23.647", "Se 0.322 6.532 24.804", "Zn 0.346 4.078 24.817", "Se 2.348 3.259 25.970", "Zn 2.340 0.805 25.959", "Se 0.337 -0.012 27.116", "Zn 0.331 7.350 27.119", "Se 2.335 6.532 28.276", "Zn 2.342 4.078 28.283", "Se 0.339 3.260 29.437", "Zn 0.337 0.806 29.431", "Se 2.340 -0.012 30.587", "Zn 2.338 7.349 30.591", "Se 0.335 6.532 31.747", "Zn 0.337 4.078 31.751", "Se 2.340 3.260 32.906", "Zn 2.340 0.807 32.901", "Se 0.337 -0.012 34.056", "Zn 0.336 7.349 34.062", "Se 2.339 6.532 35.219", "Zn 2.340 4.079 35.221", "Se 0.336 3.260 36.376", "Zn 0.337 0.807 36.369", "Se 2.341 -0.011 37.523", "Zn 2.339 7.349 37.535", "Se 0.336 6.530 38.690", "Zn 0.336 4.076 38.694", "Se 2.339 3.265 39.852", "Zn 2.342 0.813 39.834", "Se 0.339 -0.014 40.980", "Zn 0.355 7.347 41.004", "Se 2.356 6.539 42.179", "Zn 2.350 4.085 42.183", "Se 0.344 3.247 43.296", "Zn 0.392 0.817 43.296", "Se 2.382 -0.061 44.402", "Zn 1.777 7.376 44.441", "Zn 0.493 6.295 46.114", "Se -0.112 3.916 46.153", "Zn 1.879 3.037 47.259", "Se 1.925 0.608 47.262", "Zn -0.081 -0.229 48.375", "Se -0.086 -2.684 48.376", "Zn 1.914 6.323 49.552", "Se 1.931 3.869 49.575", "Zn -0.072 3.042 50.721", "Se -0.069 0.590 50.705", "Zn 1.933 -0.220 51.863", "Se 1.934 -2.674 51.866", "Zn -0.069 6.321 53.021", "Se -0.071 3.867 53.033", "Zn 1.932 3.048 54.187", "Se 1.934 0.595 54.180", "Zn -0.070 -0.223 55.335", "Se -0.070 -2.677 55.337", "Zn 1.934 6.321 56.494", "Se 1.933 3.867 56.500", "Zn -0.070 3.049 57.655", "Se -0.070 0.595 57.650", "Zn 1.933 -0.223 58.805", "Se 1.935 -2.676 58.809", "Zn -0.068 6.321 59.965", "Se -0.070 3.867 59.969"]}, "notes_on_the_results": {"doubts": ["The two unlike boundaries charge each other, so that in r²SCAN an electron's potential energy changes by about 0.1 eV from one to the other. So the energy depends on their spacing, and no band edges are given, as the cell's aren't a lone boundary's."]}, "run_times": ["r²SCAN relaxation of the perfect crystal, in the DFT code (2 atoms): 9 s on 8 vCPUs (AMD EPYC).", "a search of a boundary's structures on the learned potential PET-MAD (104 atoms): 149 s on 16 vCPUs (AMD EPYC).", "r²SCAN relaxation of a fault, with single points of it and of the perfect crystal, in the DFT code (104 atoms): 684 s on one H100.", "HSE06 single points on r²SCAN's structures, in the DFT code (104 atoms): 62 s on one H100.", "PBEsol search for the perfect crystal's volume, in the DFT code (2 atoms): 4 s on 8 vCPUs (AMD EPYC).", "PBEsol single points on r²SCAN's structures, in the DFT code, 2 runs (104 atoms): 492 to 5,964 s each on 16 vCPUs (AMD EPYC 9755, Intel Xeon).", "LDA search for the perfect crystal's volume, in the DFT code (2 atoms): 4 s on 8 vCPUs (AMD EPYC).", "LDA single points on r²SCAN's structures, in the DFT code, 2 runs (104 atoms): 416 to 5,006 s each on 16 vCPUs (Intel Xeon 6975P-C, Intel Xeon Platinum 8488C)."]}